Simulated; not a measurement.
{"series": "O replaced by S (3 for each (1×1) cell), on bare (111) faces of the class: oxide", "what_changes": "the material, and with it the slab's cell and thickness", "about": "These values are gathered from the members' own records, and the series may have further members that aren't given here. A pair of members is compared in the methods that have both. The methods disagree on it if two put it in opposite orders, each by more than any stated margin, and it's otherwise too close to tell if one is within that margin. Signs are counted likewise. A percentage is null where the mean size is within the margin. Agreement between methods doesn't show that they're right.", "quantities": [{"quantity": "the mean energy of O(surface) + H₂S(g) → S(surface) + H₂O(g), in eV", "methods_and_checks": ["r²SCAN+rVV10, on the lowest structures that a search on learned potentials and DFT's relaxations found. A mean or a change counts from the starting surface. RPBE, rev-vdW-DF2 and HSE06 are single points on the r²SCAN+rVV10 structures and lattice, and of those only rev-vdW-DF2 has dispersion. The cell keeps the untreated lattice, so a modified layer can be strained. Energies have no zero-point, thermal or spin–orbit terms, and none is a barrier. These values haven't been checked against measurements."], "members": [{"member": "bare bixbyite In₂O₃(111), at 1.7 per nm²", "note": "The added atoms lie on the surface, and break none of its back bonds.", "r²SCAN+rVV10": -1.31, "RPBE": -1.11, "rev-vdW-DF2": -1.23, "HSE06": -1.41}, {"member": "bare bixbyite Y₂O₃(111), at 1.5 per nm²", "note": "The added atoms lie on the surface, and break none of its back bonds.", "r²SCAN+rVV10": -0.25, "RPBE": -0.08, "rev-vdW-DF2": -0.12, "HSE06": -0.33}], "agreement": {"margin": 0.03, "all methods": {"on_each_member's_sign": {"agree": 2, "disagree": 0}, "on_each_pair's_order": {"agree": 1, "disagree": 0}}, "RPBE against r²SCAN+rVV10": {"on_each_member's_sign": {"agree": 2, "disagree": 0}, "on_each_pair's_order": {"agree": 1, "disagree": 0}, "mean_difference": 0.185, "mean_absolute_difference_as_percent_of_the_mean_size": 23.7, "mean_absolute_difference_in_changes_between_members_as_percent_of_their_mean_size": 2.8}, "rev-vdW-DF2 against r²SCAN+rVV10": {"on_each_member's_sign": {"agree": 2, "disagree": 0}, "on_each_pair's_order": {"agree": 1, "disagree": 0}, "mean_difference": 0.105, "mean_absolute_difference_as_percent_of_the_mean_size": 13.5, "mean_absolute_difference_in_changes_between_members_as_percent_of_their_mean_size": 4.7}, "HSE06 against r²SCAN+rVV10": {"on_each_member's_sign": {"agree": 2, "disagree": 0}, "on_each_pair's_order": {"agree": 1, "disagree": 0}, "mean_difference": -0.09, "mean_absolute_difference_as_percent_of_the_mean_size": 11.5, "mean_absolute_difference_in_changes_between_members_as_percent_of_their_mean_size": 1.9}}}, {"quantity": "the rise of the vacuum level over the slab's inside, in eV", "methods_and_checks": ["r²SCAN+rVV10, on the lowest structures that a search on learned potentials and DFT's relaxations found. A mean or a change counts from the starting surface. RPBE, rev-vdW-DF2 and HSE06 are single points on the r²SCAN+rVV10 structures and lattice, and of those only rev-vdW-DF2 has dispersion. The cell keeps the untreated lattice, so a modified layer can be strained. Energies have no zero-point, thermal or spin–orbit terms, and none is a barrier. These values haven't been checked against measurements."], "members": [{"member": "bare bixbyite In₂O₃(111), at 1.7 per nm²", "r²SCAN+rVV10": 0.31, "RPBE": 0.3, "rev-vdW-DF2": 0.23, "HSE06": 0.34}, {"member": "bare bixbyite Y₂O₃(111), at 1.5 per nm²", "r²SCAN+rVV10": 0.99, "RPBE": 0.96, "rev-vdW-DF2": 0.91, "HSE06": 1.01}], "agreement": {"margin": 0.03, "all methods": {"on_each_member's_sign": {"agree": 2, "disagree": 0}, "on_each_pair's_order": {"agree": 1, "disagree": 0}}, "RPBE against r²SCAN+rVV10": {"on_each_member's_sign": {"agree": 2, "disagree": 0}, "on_each_pair's_order": {"agree": 1, "disagree": 0}, "mean_difference": -0.02, "mean_absolute_difference_as_percent_of_the_mean_size": 3.1, "mean_absolute_difference_in_changes_between_members_as_percent_of_their_mean_size": 2.9}, "rev-vdW-DF2 against r²SCAN+rVV10": {"on_each_member's_sign": {"agree": 2, "disagree": 0}, "on_each_pair's_order": {"agree": 1, "disagree": 0}, "mean_difference": -0.08, "mean_absolute_difference_as_percent_of_the_mean_size": 12.3, "mean_absolute_difference_in_changes_between_members_as_percent_of_their_mean_size": 0.0}, "HSE06 against r²SCAN+rVV10": {"on_each_member's_sign": {"agree": 2, "disagree": 0}, "on_each_pair's_order": {"agree": 1, "disagree": 0}, "mean_difference": 0.025, "mean_absolute_difference_as_percent_of_the_mean_size": 3.8, "mean_absolute_difference_in_changes_between_members_as_percent_of_their_mean_size": 1.5}}}]}